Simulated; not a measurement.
{"material": "F-43m BN(110) on Pa-3 SrN₂O₆(110)", "family": "junctions of semiconductors and insulators", "design": {"substrate": "SrN2O6", "film": "BN F-43m", "fit": 1}, "method": "One abrupt interface between two stoichiometric slabs in vacuum, at 0 K, with the film strained to the substrate. Indices are on the axes of each space group's standard setting. Each crystal was relaxed beforehand in r²SCAN+rVV10 in VASP. The learned potential PET-MAD ranked its faces and endings, and with D3 chose the arrangement, and but for magnetic metals and some other magnets set the film's thinning and inner displacements and each slab's far face, which DFT holds as they are. r²SCAN+rVV10 in our DFT code (PAW, 480 eV, dipole correction) relaxed up to 6 Å on each side of the interface, and the same atoms of each slab alone, for up to three pairs of endings. The values are those of the pair with the highest work of separation less the cost of its two cuts, which is the potential's less what the bare slabs gain in DFT. Band edges are those of the unstrained bulk crystals in HSE06, plus any spin–orbit shift from r²SCAN in VASP, lined up by the atoms' potentials in each slab's middle, and followed to the interface along any field there.", "check_against_measurements": {"summary": "The valence offsets were compared with published measurements on 103 pairs, whatever face was measured, and the conduction offsets on 40, many of them derived from measured gaps. They were 0.91 and 0.93 eV off (root mean square). Half of the valence offsets were within 0.38 eV, but 19 missed by over 1 eV, and the worst by 3.9 eV. Sorted afterwards, those with a face that is said to be made neutral by a partly filled plane, or with a warning of a field, did no better than predicting no change, and those with a gap of over 6 eV were about 1.2 eV off. The work and the dipole are unchecked. About a fifth of the library was added after this comparison: most of its magnets, ordered alloys and semimetals, every crystal of over 24 atoms, and those with Pr, Nd or a noble gas.", "properties": {"valence offset": {"bar": "missed, with a mean error in a change of 0.92 eV, against a bar of 0.35 and 1.76 for predicting no change", "least_change_taken_as_resolved": "0.95 eV"}, "conduction offset": {"bar": "missed, with a mean error in a change of 0.70 eV, against a bar of 0.35 and 1.42 for predicting no change", "least_change_taken_as_resolved": "0.95 eV"}}}, "known_limit": "Our DFT code often warns that a k-mesh, which is shifted off Γ, lacks the crystal's symmetry. For 107 bulk crystals with that warning, the HSE06 gaps were within 0.1 eV of VASP's. Its effect on the slabs is untested.", "warnings": ["Only those faces of SrN₂O₆ that have small cells were tried, so it may have one of lower energy.", "Nothing tests how far the two crystals would react in time, or whether this interface could be grown. Other faces, endings or oxygen contents can give very different values."], "caution": "Some of these results are doubtful; see the notes after them.", "substrate": {"formula": "SrN2O6", "space_group": "Pa-3", "lattice_lengths_A": [7.684, 7.684, 7.684], "face": "(110)", "cells_in_the_ending": 1, "outer_planes_before_relaxing": "O₃, NO at 0.4 Å, Sr₂N₂O₂ at 1.4 Å, O₂ at 1.6 Å", "on_the_relaxed_bare_face": "each element's outermost atom lies at a depth of 0.0 Å for O, 0.5 Å for N and 1.9 Å for Sr", "hse06_gap_eV": 5.78, "r2scan_rvv10_gap_without_spin_orbit_coupling_eV": 4.31, "spin_orbit_coupling_included": true, "bare_ionisation_energy_eV": 9.15, "bare_electron_affinity_eV": 3.37}, "film": {"formula": "BN", "space_group": "F-43m", "lattice_lengths_A": [3.611, 3.611, 3.611], "face": "(110)", "cells_in_the_ending": 1, "outer_planes_before_relaxing": "BN, BN at 1.3 Å, BN at 2.6 Å", "on_the_relaxed_bare_face": "each element's outermost atom lies at a depth of 0.0 Å for N and 0.2 Å for B", "note": "The lattice lengths are the unstrained crystal's, and the bare levels the strained film's.", "hse06_gap_eV": 5.79, "r2scan_rvv10_gap_without_spin_orbit_coupling_eV": 4.96, "spin_orbit_coupling_included": false, "bare_ionisation_energy_eV": 7.96, "bare_electron_affinity_eV": 2.17}, "fit": "9 cells of BN(110) on 1 of SrN₂O₆(110), with [1-1-4] along [001], in 83.5 Å² and 324 atoms; the film is strained by +0.3% and +0.3% in the plane and +0.1% along its normal", "values": {"valence_offset_eV": 2.7, "conduction_offset_eV": 2.71, "work_of_separation_J_per_m2": 0.68, "shortest_distance_across_A": 1.5, "interface_dipole_eV": 1.51, "alignment": "staggered (type II), with the lower conduction edge in SrN₂O₆ and the higher valence edge in BN"}, "standard_errors": {}, "definitions": {"valence_offset_eV": "The film's valence edge less the substrate's.", "conduction_offset_eV": "The film's conduction edge less the substrate's.", "work_of_separation_J_per_m2": "The energy to part the interface into two relaxed slabs, with the film still strained.", "shortest_distance_across_A": "The shortest distance between an atom of the substrate and one of the film.", "interface_dipole_eV": "How far joining raises the film's levels against the substrate's, from where a common vacuum level puts them."}, "search": ["the learned potential PET-MAD, with D3's dispersion, relaxed 32 placings, and has a work of separation of 0.85 J/m² for this one", "SrN₂O₆ ends, before relaxing and in one cell of its face, in O₃, NO at 0.4 Å, Sr₂N₂O₂ at 1.4 Å, O₂ at 1.6 Å", "BN ends, before relaxing and in one cell of its face, in BN, BN at 1.3 Å, BN at 2.6 Å"], "other_endings": [], "bonding": "shortest distance across 1.50 Å (B–O, the film's atom first); contacts within 1.17 times their covalent radii and 0.7 Å of both atoms' shortest: B–O 6.0 per nm² at 1.50–1.61 Å, N–Sr 2.4 per nm² at 2.55–2.69 Å, B–Sr 1.2 per nm² at 3.21 Å", "structure": {"cell_A": [[7.684, 0.0, 0.0], [0.0, 10.867, 0.0], [0.0, 0.0, 48.0]], "symbols": "O O O O N O O Sr Sr N N O O N O O O O O O O O N O O Sr Sr N N O O N O O O O O O O O N O O Sr Sr N N O O N O O O O O O O O N O O Sr Sr N N O O N O O O O O O O O N O O Sr Sr N N O O N O O O O O O O O N O O Sr Sr N N O O N O O O O O O O O N O O Sr Sr N N O O N O O O O B N B N B N B N B N B N B N B N B N B N B N B N B N B N B N B N B N B N B N B N B N B N B N B N B N B N B N B N B N B N B N B N B N B N B N B N B N B N B N B N B N B N B N B N B N B N B N B N B N B N B N B N B N B N B N B N B N B N B N B N B N B N B N B N B N B N B N B N B N B N B N B N B N B N B N B N B N B N B N B N B N B N B N B N B N B N B N B N B N B N B N B N B N B N B N B N B N B N B N", "substrate_atoms": 126, "positions_from_the_learned_potential_A": [[0.9, 1.48, 7.28], [1.01, 3.65, 7.27], [5.48, 4.46, 8.14], [2.03, 6.68, 8.11], [0.66, 2.59, 7.78], [7.68, 2.62, 8.88], [3.64, 7.66, 9.19], [0.04, 5.32, 9.18], [0.0, 0.12, 9.29], [2.54, 7.09, 9.16], [5.05, 3.92, 9.17], [4.09, 3.13, 9.16], [7.23, 8.35, 8.87], [6.41, 8.26, 9.82], [5.63, 4.15, 10.28], [1.93, 6.91, 10.27], [2.09, 9.84, 10.35], [2.19, 1.14, 10.42], [6.14, 7.16, 10.33], [5.85, 9.31, 10.25], [5.92, 1.32, 10.78], [1.72, 4.02, 10.81], [2.64, 0.02, 10.76], [3.62, 10.81, 11.52], [0.17, 5.12, 11.86], [3.85, 2.79, 11.8], [3.81, 8.13, 11.78], [6.42, 1.02, 11.88], [1.19, 4.41, 11.89], [7.46, 0.32, 11.92], [4.02, 5.53, 12.13], [5.04, 5.48, 12.85], [5.9, 1.42, 12.93], [1.7, 4.07, 12.98], [1.76, 7.09, 13.21], [1.64, 9.26, 13.18], [5.48, 4.38, 13.24], [5.61, 6.54, 13.18], [5.52, 9.51, 13.47], [2.1, 1.3, 13.52], [1.2, 8.15, 13.56], [0.17, 8.1, 14.29], [3.67, 2.42, 14.54], [0.0, 0.0, 14.59], [0.0, 5.43, 14.59], [2.65, 1.69, 14.59], [5.04, 9.18, 14.59], [4.01, 8.45, 14.63], [7.52, 2.76, 14.88], [6.49, 2.72, 15.61], [5.59, 9.56, 15.65], [2.17, 1.35, 15.7], [2.1, 4.37, 15.89], [2.17, 6.55, 15.94], [6.01, 1.6, 15.95], [5.94, 3.78, 16.0], [6.01, 6.8, 16.19], [1.74, 9.45, 16.24], [2.65, 5.43, 16.28], [3.67, 5.39, 17.0], [0.17, 10.57, 17.25], [3.84, 8.15, 17.3], [3.84, 2.72, 17.3], [6.49, 6.46, 17.3], [1.2, 9.84, 17.3], [7.52, 5.73, 17.35], [4.01, 0.05, 17.6], [5.04, 0.0, 18.33], [5.94, 6.85, 18.37], [1.68, 9.5, 18.42], [1.74, 1.65, 18.61], [1.68, 3.83, 18.65], [5.52, 9.75, 18.67], [5.59, 1.07, 18.71], [5.52, 4.08, 18.9], [2.1, 6.74, 18.95], [1.2, 2.72, 18.99], [0.17, 2.67, 19.72], [3.67, 7.85, 19.97], [0.0, 5.43, 20.02], [0.0, 0.0, 20.02], [2.65, 7.12, 20.02], [5.04, 3.74, 20.02], [4.01, 3.02, 20.07], [7.52, 8.2, 20.32], [6.49, 8.15, 21.04], [5.59, 4.13, 21.08], [2.18, 6.78, 21.13], [2.0, 9.77, 21.55], [2.07, 1.06, 21.54], [6.02, 7.04, 21.4], [5.94, 9.21, 21.44], [5.97, 1.34, 21.62], [1.74, 4.03, 21.71], [2.55, 10.83, 21.89], [3.59, 10.81, 22.58], [0.37, 5.28, 22.82], [3.83, 2.74, 22.7], [3.88, 8.1, 22.63], [6.34, 0.94, 22.74], [1.31, 4.46, 22.79], [7.38, 0.26, 22.85], [4.12, 5.59, 23.23], [5.14, 5.35, 23.93], [5.68, 1.24, 23.76], [1.82, 4.06, 23.87], [2.02, 7.41, 24.39], [1.78, 9.57, 24.51], [5.46, 4.16, 24.14], [5.82, 6.29, 24.39], [4.99, 9.03, 24.89], [3.1, 1.5, 25.4], [1.36, 8.43, 24.73], [0.24, 8.27, 25.3], [2.27, 3.0, 26.72], [7.13, 10.85, 25.43], [0.44, 5.59, 25.48], [2.53, 1.72, 26.44], [4.54, 9.11, 26.03], [3.97, 8.12, 26.55], [7.5, 2.65, 25.54], [6.84, 2.86, 26.56], [4.76, 10.23, 26.63], [1.5, 0.82, 26.73], [5.8, 1.99, 26.73], [6.55, 4.16, 26.76], [0.59, 0.99, 40.52], [0.4, 2.42, 40.73], [7.17, 2.74, 39.52], [5.91, 1.82, 39.5], [5.03, 2.13, 38.17], [0.34, 2.43, 38.19], [7.17, 2.74, 36.92], [5.89, 1.83, 36.92], [0.77, 0.92, 35.65], [0.34, 2.43, 35.65], [7.17, 2.74, 34.37], [5.89, 1.83, 34.37], [5.04, 2.13, 33.09], [0.34, 2.43, 33.09], [7.17, 2.74, 31.81], [5.89, 1.83, 31.81], [5.04, 2.14, 30.54], [0.33, 2.43, 30.56], [7.14, 2.75, 29.28], [5.89, 1.83, 29.26], [4.95, 2.23, 27.99], [0.33, 2.44, 28.1], [1.44, 3.4, 40.52], [1.25, 4.83, 40.73], [0.34, 5.15, 39.52], [6.77, 4.24, 39.5], [5.89, 4.55, 38.17], [1.2, 4.85, 38.19], [0.34, 5.15, 36.92], [6.75, 4.24, 36.92], [1.62, 3.34, 35.65], [1.2, 4.85, 35.65], [0.34, 5.15, 34.37], [6.75, 4.24, 34.37], [5.89, 4.55, 33.09], [1.2, 4.85, 33.09], [0.34, 5.15, 31.81], [6.75, 4.24, 31.81], [5.89, 4.55, 30.54], [1.2, 4.85, 30.54], [0.33, 5.13, 29.23], [6.75, 4.24, 29.27], [5.76, 4.55, 28.02], [1.25, 4.84, 27.98], [4.86, 2.2, 40.52], [4.67, 3.62, 40.73], [3.75, 3.95, 39.52], [2.5, 3.03, 39.5], [1.62, 3.34, 38.17], [4.61, 3.64, 38.19], [3.76, 3.94, 36.92], [2.48, 3.04, 36.92], [5.04, 2.13, 35.65], [4.61, 3.64, 35.65], [3.76, 3.94, 34.37], [2.48, 3.04, 34.37], [1.62, 3.34, 33.09], [4.61, 3.64, 33.09], [3.76, 3.94, 31.81], [2.48, 3.04, 31.81], [1.62, 3.34, 30.54], [4.61, 3.65, 30.56], [3.75, 3.94, 29.23], [2.47, 3.03, 29.27], [1.57, 3.36, 28.01], [4.6, 3.65, 28.07], [2.3, 5.82, 40.52], [2.11, 7.25, 40.73], [1.19, 7.57, 39.52], [7.62, 6.65, 39.5], [6.74, 6.96, 38.17], [2.05, 7.26, 38.19], [1.2, 7.57, 36.92], [7.6, 6.66, 36.92], [2.48, 5.75, 35.65], [2.05, 7.26, 35.65], [1.2, 7.57, 34.37], [7.6, 6.66, 34.37], [6.75, 6.96, 33.09], [2.05, 7.26, 33.09], [1.2, 7.57, 31.81], [7.6, 6.66, 31.81], [6.74, 6.96, 30.56], [2.05, 7.26, 30.55], [1.2, 7.56, 29.23], [7.62, 6.65, 29.25], [6.56, 7.02, 28.25], [2.08, 7.24, 27.99], [5.71, 4.61, 40.52], [5.52, 6.04, 40.73], [4.61, 6.36, 39.52], [3.35, 5.45, 39.5], [2.47, 5.76, 38.17], [5.46, 6.06, 38.19], [4.61, 6.36, 36.92], [3.33, 5.45, 36.92], [5.89, 4.55, 35.65], [5.47, 6.06, 35.65], [4.61, 6.36, 34.37], [3.33, 5.45, 34.37], [2.48, 5.75, 33.09], [5.47, 6.06, 33.09], [4.61, 6.36, 31.81], [3.33, 5.45, 31.81], [2.48, 5.76, 30.56], [5.46, 6.06, 30.54], [4.61, 6.37, 29.2], [3.34, 5.45, 29.25], [2.3, 5.83, 28.23], [5.53, 6.05, 28.0], [3.15, 8.23, 40.52], [2.96, 9.66, 40.73], [2.05, 9.98, 39.52], [0.79, 9.07, 39.5], [7.6, 9.38, 38.17], [2.9, 9.68, 38.19], [2.05, 9.98, 36.92], [0.77, 9.07, 36.92], [3.33, 8.17, 35.65], [2.9, 9.68, 35.65], [2.05, 9.98, 34.37], [0.77, 9.07, 34.37], [7.6, 9.38, 33.09], [2.9, 9.68, 33.09], [2.05, 9.98, 31.81], [0.77, 9.07, 31.81], [7.59, 9.37, 30.57], [2.9, 9.68, 30.55], [2.04, 9.99, 29.25], [0.78, 9.06, 29.28], [7.44, 9.43, 28.27], [2.86, 9.68, 28.07], [6.57, 7.03, 40.52], [6.38, 8.45, 40.73], [5.46, 8.78, 39.52], [4.21, 7.86, 39.5], [3.33, 8.17, 38.17], [6.32, 8.47, 38.19], [5.47, 8.77, 36.92], [4.19, 7.87, 36.92], [6.75, 6.96, 35.65], [6.32, 8.47, 35.65], [5.47, 8.77, 34.37], [4.19, 7.87, 34.37], [3.33, 8.17, 33.09], [6.32, 8.47, 33.09], [5.47, 8.77, 31.81], [4.19, 7.87, 31.81], [3.33, 8.18, 30.54], [6.31, 8.47, 30.55], [5.44, 8.79, 29.23], [4.19, 7.87, 29.23], [3.2, 8.25, 28.02], [6.4, 8.45, 28.02], [4.0, 10.65, 40.52], [3.81, 1.21, 40.73], [2.9, 1.53, 39.52], [1.64, 0.62, 39.5], [0.77, 0.93, 38.17], [3.76, 1.23, 38.19], [2.9, 1.53, 36.92], [1.62, 0.62, 36.92], [4.19, 10.58, 35.65], [3.76, 1.23, 35.65], [2.9, 1.53, 34.37], [1.62, 0.62, 34.37], [0.77, 0.92, 33.09], [3.76, 1.23, 33.09], [2.9, 1.53, 31.81], [1.62, 0.62, 31.81], [0.77, 0.93, 30.55], [3.76, 1.23, 30.55], [2.9, 1.53, 29.26], [1.63, 0.64, 29.27], [0.74, 0.96, 28.04], [3.77, 1.22, 28.01], [7.42, 9.44, 40.52], [7.23, 0.0, 40.73], [6.31, 0.32, 39.52], [5.06, 10.28, 39.5], [4.18, 10.59, 38.17], [7.17, 0.02, 38.19], [6.32, 0.32, 36.92], [5.04, 10.28, 36.92], [7.6, 9.38, 35.65], [7.17, 0.02, 35.65], [6.32, 0.32, 34.37], [5.04, 10.28, 34.37], [4.19, 10.58, 33.09], [7.17, 0.02, 33.09], [6.32, 0.32, 31.81], [5.04, 10.28, 31.81], [4.18, 10.58, 30.54], [7.17, 0.02, 30.54], [6.31, 0.33, 29.22], [5.03, 10.29, 29.23], [4.02, 10.58, 28.01], [7.25, 10.85, 28.01]], "relaxed_positions_A": [[0.9, 1.48, 7.28], [1.01, 3.65, 7.27], [5.48, 4.46, 8.14], [2.03, 6.68, 8.11], [0.66, 2.59, 7.78], [7.68, 2.62, 8.88], [3.64, 7.66, 9.19], [0.04, 5.32, 9.18], [0.0, 0.12, 9.29], [2.54, 7.09, 9.16], [5.05, 3.92, 9.17], [4.09, 3.13, 9.16], [7.23, 8.35, 8.87], [6.41, 8.26, 9.82], [5.63, 4.15, 10.28], [1.93, 6.91, 10.27], [2.09, 9.84, 10.35], [2.19, 1.14, 10.42], [6.14, 7.16, 10.33], [5.85, 9.31, 10.25], [5.92, 1.32, 10.78], [1.72, 4.02, 10.81], [2.64, 0.02, 10.76], [3.62, 10.81, 11.52], [0.17, 5.12, 11.86], [3.85, 2.79, 11.8], [3.81, 8.13, 11.78], [6.42, 1.02, 11.88], [1.19, 4.41, 11.89], [7.46, 0.32, 11.92], [4.02, 5.53, 12.13], [5.04, 5.48, 12.85], [5.9, 1.42, 12.93], [1.7, 4.07, 12.98], [1.76, 7.09, 13.21], [1.64, 9.26, 13.18], [5.48, 4.38, 13.24], [5.61, 6.54, 13.18], [5.52, 9.51, 13.47], [2.1, 1.3, 13.52], [1.2, 8.15, 13.56], [0.17, 8.1, 14.29], [3.67, 2.42, 14.54], [0.0, 0.0, 14.59], [0.0, 5.43, 14.59], [2.65, 1.69, 14.59], [5.04, 9.18, 14.59], [4.01, 8.45, 14.63], [7.52, 2.76, 14.88], [6.49, 2.72, 15.61], [5.59, 9.56, 15.65], [2.17, 1.35, 15.7], [2.1, 4.37, 15.89], [2.17, 6.55, 15.94], [6.01, 1.6, 15.95], [5.94, 3.78, 16.0], [6.01, 6.8, 16.19], [1.74, 9.45, 16.24], [2.65, 5.43, 16.28], [3.67, 5.39, 17.0], [0.17, 10.57, 17.25], [3.84, 8.15, 17.3], [3.84, 2.72, 17.3], [6.49, 6.46, 17.3], [1.2, 9.84, 17.3], [7.52, 5.73, 17.35], [4.01, 0.05, 17.6], [5.04, 0.0, 18.33], [5.94, 6.85, 18.37], [1.68, 9.5, 18.42], [1.74, 1.65, 18.61], [1.68, 3.83, 18.65], [5.52, 9.75, 18.67], [5.59, 1.07, 18.71], [5.52, 4.08, 18.9], [2.1, 6.74, 18.95], [1.2, 2.72, 18.99], [0.17, 2.67, 19.72], [3.67, 7.85, 19.97], [0.0, 5.43, 20.02], [0.0, 0.0, 20.02], [2.65, 7.12, 20.02], [5.04, 3.74, 20.02], [4.01, 3.02, 20.07], [7.52, 8.2, 20.32], [6.49, 8.15, 21.04], [5.59, 4.13, 21.08], [2.17, 6.79, 21.12], [2.09, 9.83, 21.39], [2.11, 1.13, 21.48], [6.01, 7.04, 21.37], [5.96, 9.21, 21.45], [5.93, 1.35, 21.5], [1.74, 4.03, 21.66], [2.61, 10.89, 21.8], [3.62, 10.86, 22.54], [0.3, 5.28, 22.7], [3.8, 2.76, 22.9], [3.88, 8.12, 22.74], [6.38, 1.02, 22.62], [1.26, 4.47, 22.72], [7.42, 0.33, 22.72], [4.06, 5.53, 23.14], [5.14, 5.44, 23.8], [5.79, 1.38, 23.66], [1.73, 4.1, 23.83], [1.91, 7.32, 24.27], [1.81, 9.49, 24.29], [5.61, 4.32, 24.05], [5.7, 6.49, 24.18], [5.11, 9.4, 24.61], [3.2, 1.46, 25.4], [1.32, 8.39, 24.6], [0.24, 8.31, 25.23], [2.3, 2.98, 26.66], [7.17, 10.94, 25.36], [0.33, 5.59, 25.46], [2.67, 1.67, 26.49], [4.61, 9.27, 25.76], [4.05, 8.25, 26.11], [7.57, 2.67, 25.5], [6.95, 2.84, 26.58], [4.81, 10.29, 26.53], [1.52, 0.77, 26.68], [5.84, 1.99, 26.67], [6.56, 4.16, 26.72], [0.56, 0.99, 40.44], [0.36, 2.41, 40.66], [7.13, 2.73, 39.44], [5.88, 1.82, 39.42], [5.0, 2.13, 38.09], [0.31, 2.43, 38.11], [7.14, 2.73, 36.84], [5.86, 1.83, 36.84], [0.74, 0.92, 35.57], [0.31, 2.43, 35.57], [7.14, 2.73, 34.29], [5.86, 1.83, 34.29], [5.0, 2.13, 33.01], [0.31, 2.43, 33.01], [7.14, 2.73, 31.73], [5.86, 1.83, 31.73], [5.0, 2.13, 30.46], [0.31, 2.43, 30.46], [7.1, 2.75, 29.21], [5.85, 1.82, 29.17], [4.96, 2.24, 27.9], [0.28, 2.45, 27.98], [1.41, 3.4, 40.44], [1.22, 4.83, 40.66], [0.3, 5.15, 39.44], [6.73, 4.23, 39.42], [5.85, 4.54, 38.09], [1.16, 4.84, 38.11], [0.31, 5.15, 36.84], [6.71, 4.24, 36.84], [1.59, 3.33, 35.57], [1.16, 4.84, 35.57], [0.31, 5.15, 34.29], [6.71, 4.24, 34.29], [5.86, 4.54, 33.01], [1.16, 4.84, 33.01], [0.31, 5.15, 31.73], [6.71, 4.24, 31.73], [5.86, 4.54, 30.46], [1.17, 4.85, 30.46], [0.31, 5.13, 29.15], [6.72, 4.24, 29.2], [5.76, 4.55, 27.96], [1.24, 4.85, 27.88], [4.82, 2.19, 40.44], [4.63, 3.62, 40.66], [3.72, 3.94, 39.44], [2.46, 3.03, 39.42], [1.59, 3.34, 38.09], [4.58, 3.64, 38.11], [3.72, 3.94, 36.84], [2.44, 3.03, 36.84], [5.0, 2.13, 35.57], [4.58, 3.64, 35.57], [3.72, 3.94, 34.29], [2.44, 3.03, 34.29], [1.59, 3.33, 33.01], [4.58, 3.64, 33.01], [3.72, 3.94, 31.73], [2.44, 3.03, 31.73], [1.59, 3.34, 30.46], [4.57, 3.64, 30.48], [3.73, 3.93, 29.15], [2.43, 3.02, 29.18], [1.57, 3.37, 27.92], [4.58, 3.65, 27.98], [2.26, 5.82, 40.44], [2.07, 7.24, 40.66], [1.16, 7.56, 39.44], [7.59, 6.65, 39.42], [6.71, 6.96, 38.09], [2.02, 7.26, 38.11], [1.16, 7.56, 36.84], [7.57, 6.66, 36.84], [2.44, 5.75, 35.57], [2.02, 7.26, 35.57], [1.16, 7.56, 34.29], [7.57, 6.66, 34.29], [6.71, 6.96, 33.01], [2.02, 7.26, 33.01], [1.16, 7.56, 31.73], [7.57, 6.66, 31.73], [6.7, 6.96, 30.48], [2.02, 7.26, 30.46], [1.16, 7.55, 29.15], [7.59, 6.64, 29.16], [6.53, 7.02, 28.16], [2.06, 7.22, 27.89], [5.68, 4.61, 40.44], [5.49, 6.03, 40.66], [4.57, 6.36, 39.44], [3.32, 5.44, 39.42], [2.44, 5.75, 38.09], [5.43, 6.05, 38.11], [4.58, 6.35, 36.84], [3.3, 5.45, 36.84], [5.86, 4.54, 35.57], [5.43, 6.05, 35.57], [4.58, 6.35, 34.29], [3.3, 5.45, 34.29], [2.44, 5.75, 33.01], [5.43, 6.05, 33.01], [4.58, 6.35, 31.73], [3.3, 5.45, 31.73], [2.44, 5.75, 30.48], [5.43, 6.06, 30.46], [4.58, 6.35, 29.12], [3.32, 5.45, 29.17], [2.3, 5.81, 28.15], [5.5, 6.05, 27.9], [3.12, 8.23, 40.44], [2.93, 9.66, 40.66], [2.01, 9.98, 39.44], [0.76, 9.06, 39.42], [7.56, 9.37, 38.09], [2.87, 9.67, 38.11], [2.02, 9.98, 36.84], [0.74, 9.07, 36.84], [3.3, 8.16, 35.57], [2.87, 9.67, 35.57], [2.02, 9.98, 34.29], [0.74, 9.07, 34.29], [7.57, 9.37, 33.01], [2.87, 9.67, 33.01], [2.02, 9.98, 31.73], [0.74, 9.07, 31.73], [7.56, 9.37, 30.48], [2.87, 9.68, 30.47], [2.02, 9.98, 29.16], [0.76, 9.05, 29.18], [7.42, 9.41, 28.17], [2.86, 9.64, 27.95], [6.53, 7.02, 40.44], [6.34, 8.45, 40.66], [5.43, 8.77, 39.44], [4.17, 7.86, 39.42], [3.29, 8.17, 38.09], [6.28, 8.47, 38.11], [5.43, 8.77, 36.84], [4.15, 7.86, 36.84], [6.71, 6.96, 35.57], [6.29, 8.47, 35.57], [5.43, 8.77, 34.29], [4.15, 7.86, 34.29], [3.3, 8.16, 33.01], [6.29, 8.47, 33.01], [5.43, 8.77, 31.73], [4.15, 7.86, 31.73], [3.29, 8.17, 30.47], [6.28, 8.47, 30.46], [5.41, 8.78, 29.13], [4.16, 7.86, 29.14], [3.12, 8.22, 28.09], [6.36, 8.45, 27.92], [3.97, 10.64, 40.44], [3.78, 1.2, 40.66], [2.87, 1.53, 39.44], [1.61, 0.61, 39.42], [0.73, 0.92, 38.09], [3.72, 1.22, 38.11], [2.87, 1.52, 36.84], [1.59, 0.62, 36.84], [4.15, 10.58, 35.57], [3.72, 1.22, 35.57], [2.87, 1.52, 34.29], [1.59, 0.62, 34.29], [0.74, 0.92, 33.01], [3.72, 1.22, 33.01], [2.87, 1.52, 31.73], [1.59, 0.62, 31.73], [0.73, 0.92, 30.46], [3.73, 1.22, 30.45], [2.86, 1.54, 29.18], [1.6, 0.64, 29.19], [0.72, 0.92, 27.94], [3.73, 1.22, 27.88], [7.39, 9.44, 40.44], [7.19, -0.0, 40.66], [6.28, 0.32, 39.44], [5.02, 10.27, 39.42], [4.15, 10.58, 38.09], [7.14, 0.02, 38.11], [6.29, 0.32, 36.84], [5.0, 10.28, 36.84], [7.57, 9.37, 35.57], [7.14, 0.01, 35.57], [6.29, 0.32, 34.29], [5.0, 10.28, 34.29], [4.15, 10.58, 33.01], [7.14, 0.01, 33.01], [6.29, 0.32, 31.73], [5.0, 10.28, 31.73], [4.15, 10.58, 30.45], [7.13, 0.01, 30.45], [6.28, 0.33, 29.13], [5.0, 10.29, 29.13], [4.02, 10.53, 27.9], [7.23, 10.83, 27.9]], "largest_force_eV_per_A": 0.249}, "notes_on_the_results": {"warnings": ["The joined cell has rearranged, moving an atom of O in SrN₂O₆ by 1.9 Å, and another search could end elsewhere."]}, "run_times": ["structure search with the learned potential PET-MAD and D3 (324 atoms): 2,193 s on 16 vCPUs (AMD EPYC).", "r²SCAN+rVV10 potentials and edges of a bulk crystal in our DFT code, 2 runs (2 to 36 atoms): 5 to 6 s each on 16 vCPUs (AMD EPYC).", "HSE06 band edges of a bulk crystal in our DFT code (36 atoms): 16 s on 60 vCPUs (AMD EPYC).", "HSE06 band edges of a bulk crystal in our DFT code (2 atoms): 6 s on 16 vCPUs (AMD EPYC).", "r²SCAN+rVV10 relaxation of a slab in our DFT code, 4 runs (126 to 324 atoms): 194 to 1,419 s each on 16 vCPUs (AMD EPYC).", "r²SCAN+rVV10 single point of a slab in our DFT code, 3 runs (126 to 324 atoms): 91 to 222 s each on 16 vCPUs (AMD EPYC, Intel Xeon)."]}